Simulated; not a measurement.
{"formula": "Ag4B9Se9", "space_group": "P-1", "property": "spontaneous polarisation and its reversal", "method": {"name": "the symmetry of the structure as r²SCAN relaxed it, within 0.03 Å", "program": "dft", "known_error": "A shallow polar well can be lost in this method, as that of SbSI, a real ferroelectric, was in our tests."}, "notes": ["The remaining notes are on the crystal's structure and ground state.", "r²SCAN puts Cu's and Ag's filled d levels too high, so such a compound's gap is typically 0.6 to 1.1 eV too narrow, and can close."], "structure": {"cell": {"a": 9.585, "b": 9.682, "c": 9.979, "alpha": 80.87, "beta": 84.36, "gamma": 86.18}, "sites": [["Ag", "2i", 0.0521, 0.4051, 0.1024], ["Ag", "2i", 0.391, 0.6179, 0.4934], ["Ag", "2i", 0.3922, 0.6076, 0.0501], ["Ag", "2i", 0.4001, 0.9117, 0.9065], ["B", "2i", 0.0491, 0.829, 0.5349], ["B", "2i", 0.0572, 0.9171, 0.3646], ["B", "2i", 0.0816, 0.9496, 0.644], ["B", "2i", 0.0927, 0.0939, 0.3715], ["B", "2i", 0.1092, 0.1153, 0.5423], ["B", "2i", 0.1666, 0.6631, 0.7748], ["B", "2i", 0.1728, 0.9569, 0.4806], ["B", "2i", 0.2959, 0.3107, 0.3684], ["B", "2i", 0.3442, 0.8483, 0.2568], ["Se", "2i", 0.1126, 0.6291, 0.5967], ["Se", "2i", 0.1545, 0.8314, 0.2079], ["Se", "2i", 0.1661, 0.8578, 0.8145], ["Se", "2i", 0.2198, 0.2117, 0.2332], ["Se", "2i", 0.2367, 0.5022, 0.8992], ["Se", "2i", 0.2444, 0.258, 0.5617], ["Se", "2i", 0.3756, 0.904, 0.4325], ["Se", "2i", 0.4313, 0.4502, 0.3031], ["Se", "2i", 0.488, 0.1845, 0.8655]], "relaxed_in": "r²SCAN", "starting_structure": "a guess, made by putting other elements into another crystal's structure, and relaxing or resizing it with learned potentials"}, "values": {"spontaneous_polarisation_μC_per_cm2": 0}, "ground_state": {"method": "r²SCAN", "program": "dft", "energy_above_hull_meV_per_atom": 0, "magnetic_order": "none"}, "notes_on_the_results": {"notes": ["The polar starting structure relaxes into one that isn't polar, and so has nothing to reverse.", "The remaining notes are on the crystal's structure and ground state.", "The crystal's relaxation began in space group P1 with 44 atoms in the primitive cell, and ended within 0.03 Å of the higher symmetry of space group P-1."]}}